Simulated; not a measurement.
{"reaction": "Rh(C2H4)(acac) + NH3 → RhH(C2H4)(acac)(NH2)", "what": "Oxidative addition in the gas: the metal inserts into the N–H bond of NH3.", "abbreviations": {"acac": "acetylacetonate, C5H7O2"}, "about": "One reaction of two uncharged molecules in the gas. The first is a precursor for atomic layer or chemical vapour deposition, a fragment of one or the product of its earlier exchanges, and the other a co-reactant, etchant, by-product or radical that it may meet. Such reactions run where doses overlap, and are only analogues of those on a surface. The reaction was listed by rule, so the same pair may react faster in another way, and its molecules may never have been made. Each is taken as a monomer, though some, such as BH3 and many of Al's, dimerise. Formulas show which atoms are joined, and no multiple bonds.", "method": {"program": "PySCF 2.15.1, in Gaussian basis sets with density fitting. Elements beyond Kr have scalar-relativistic core potentials, and lighter ones no relativity.", "search": "The learned potential OrbMol-v2 searched each molecule's shapes, conformers and spins. It sought the path from random guesses with the bonds half made, and by drawing the free molecules together, and followed each saddle down on both sides. Isomers of one complex are taken to interconvert freely.", "structures": "The lowest few forms of each molecule and the lowest path's saddles were relaxed in ωB97X-D3(BJ), in def2-TZVP with def2-SVP on C and H. So were that path's intermediates, and the reactants' complex and the deepest one where the potential binds them by over 34 kJ/mol, in one whole spin. That functional also gave the harmonic vibrations (by finite differences), the dipoles, the Mayer bond orders and the Hirshfeld charges, whose free atoms are spherical, spin-restricted Hartree–Fock ones.", "energies": "Single points on those structures in def2-TZVPD, with no counterpoise correction. ωB97M-V is the main method, and each molecule has the spin that is lowest in it. Open shells are unrestricted, and so is a singlet saddle, pair's complex or molecule with a partly filled d shell, where ωB97X-D3(BJ) finds that lower. Those states were tested for stability only in that functional, from which the others start. The d⁰ molecules of Cr, Ru and Os were tested too, unless a doubt says otherwise, but are taken as open shells only where all four functionals prefer that by 8 kJ/mol or more, since exact exchange favours it. Other singlet molecules are restricted and untested. r²SCAN has no exact exchange, and usually puts barriers too low. Spin–orbit coupling is left out, but for the levels of free O, OH and halogen atoms, which are from separate first-order PBE0 runs in our DFT code.", "thermal_terms": "Ideal gases at 1 bar, of rigid rotors with unscaled harmonic vibrations, each in one conformer. The entropy of modes under about 100 cm⁻¹ is damped by Grimme's formula. All the methods share these terms.", "rates": "Transition-state theory from the free reactants over each saddle, with Eckart's tunnelling. That is in series with their meeting, as hard spheres 5 Å across, and with the products' parting, by detailed balance with such a meeting (or for a single product, with its falling apart at kT/h). They're forward rates, in the limit of high pressure, with any complex in a steady state. An error of 10 kJ/mol changes one eightfold at 300 °C. The shared entropies' error can be tenfold too, and isn't in the spread."}, "known_errors": ["Against measurements on small molecules, ωB97M-V missed three of our five marks. Its reaction enthalpies are off by 7 kJ/mol on average (8%) in 27 cases with no transition metal, which passed, and by 20 (24%) in 14 with one, which missed. Its 16 rates of abstraction are off threefold on average, which passed. Its 12 other rates are off twentyfold, and their changes between like cases by 106%, which missed. The worst are its only two of transition metals: Ti(NMe2)4 with NH3 is ten million times too slow, for no known reason, and Fe(CO)4 with H2, which changes spin, 20,000 times too fast. Its 20 activation energies are off by 7 kJ/mol (42%), which missed. In that order CCSD(T), which lacks that Ti case, is off by 6%, 16%, elevenfold, eightfold and 21%. Four more cases have no calculated rate. Nearly all the rates are of silanes and germanes, and none is of Mo, W, Ru, Rh or Ir, nor of an exchange between centres, a silylation, an addition to an oxo or a transfer of O.", "In 47 random cases with a rate, most of them small, a separate search from other random starts gave one over ten times higher in 1 (2%), by 300,000 times, and over ten times lower in 2.", "DFT refines only the potential's lowest saddle for a stage, unless that fails. "], "molecules": {"Rh(C2H4)(acac)": {"spin": "singlet", "other_spins_over_it_kJ_mol": {"triplet": {"ωB97M-V": 33.1, "PW6B95-D3(BJ)": 39.2, "PBE0-D3(BJ)": 32.6, "r²SCAN-D4": 37.9}}, "charges_e": ["Rh +0.33"], "dipole_D": 1.58, "symmetry_number": 1}, "NH3": {"spin": "singlet", "reacting_bonds": ["N–H 1.01 Å, order 1.00"], "charges_e": ["N -0.33"], "dipole_D": 1.7, "symmetry_number": 3}, "RhH(C2H4)(acac)(NH2)": {"spin": "singlet", "reacting_bonds": ["Rh–N 1.93 Å, order 1.04", "Rh–H 1.50 Å, order 0.93"], "charges_e": ["Rh +0.45"], "dipole_D": 2.06, "symmetry_number": 1}}, "the_parted_bond_in_the_product": "N–H 2.73 Å, order 0.04", "reaction_enthalpy_at_298_K_kJ_mol": {"ωB97M-V": -16.2, "PW6B95-D3(BJ)": -11.4, "PBE0-D3(BJ)": -21.8, "r²SCAN-D4": -53.9, "range": "42.5 kJ/mol, 165% of their mean size", "signs": "agree"}, "of_which_zero_point_kJ_mol": 3.6, "reaction_entropy_at_298_K_J_mol_K": -152.4, "ωB97M-V_reaction_free_energy_at_1_bar_kJ_mol": {"100 °C": 40.8, "200 °C": 56.0, "300 °C": 71.0, "400 °C": 85.9}, "paths": [{"whole_spin": "singlet", "tries": 184, "path": "The lowest found. A lower one may exist.", "stages": [{"saddle_between": "the reactants' complex and the product, by descents on the potential, whose saddle is like this one", "imaginary_mode_cm-1": "826i", "enthalpy_over_the_free_reactants_at_298_K_kJ_mol": {"ωB97M-V": 9.4, "PW6B95-D3(BJ)": 11.4, "PBE0-D3(BJ)": -0.3, "r²SCAN-D4": -27.9, "range": "39.3 kJ/mol, 321% of their mean size", "signs": "differ"}, "of_which_zero_point_kJ_mol": 0.1, "entropy_at_298_K_J_mol_K": -156.0, "parting": ["N–H 1.66 Å, order 0.35"], "forming": ["Rh–N 2.00 Å, order 0.72", "Rh–H 1.52 Å, order 0.69"], "charge_on_the_first_reactants_atoms_e": 0.13, "structure_Å": "Rh 0.00 0.00 0.00; C -0.53 -1.70 -1.14; H -1.54 -1.96 -0.81; H 0.23 -2.47 -1.02; C -0.34 -0.63 -2.01; H -1.19 -0.04 -2.37; H 0.57 -0.56 -2.61; C -3.93 1.72 0.62; H -4.48 0.77 0.72; H -4.32 2.45 1.33; H -4.09 2.08 -0.41; C -2.45 1.44 0.81; O -1.96 0.58 0.02; C -1.76 2.14 1.82; H -2.33 2.85 2.41; C -0.40 1.98 2.15; C 0.18 2.80 3.28; H 0.59 2.11 4.04; H -0.56 3.47 3.74; H 1.02 3.39 2.89; O 0.43 1.19 1.59; N 1.85 -0.75 0.20; H 2.47 -0.14 0.72; H 1.25 0.52 -0.69; H 2.35 -1.08 -0.62"}], "lowest_complexes_found": [{"what": "the reactants' complex", "enthalpy_over_the_free_reactants_at_298_K_kJ_mol": {"ωB97M-V": -143.8, "PW6B95-D3(BJ)": -138.8, "PBE0-D3(BJ)": -145.6, "r²SCAN-D4": -151.3, "range": "12.5 kJ/mol, 9% of their mean size", "signs": "agree"}, "entropy_at_298_K_J_mol_K": -151.6, "parting": ["N–H 1.02 Å, order 0.96"], "forming": ["Rh–N 2.08 Å, order 0.49", "Rh–H 2.55 Å, order 0.00"], "charge_on_the_first_reactants_atoms_e": -0.23}]}], "rates": {"°C": [100, 200, 300, 400], "log10_rate_constant_cm3_per_molecule_and_s": {"ωB97M-V": [-15.7, -15.3, -14.9, -14.7], "PW6B95-D3(BJ)": [-15.9, -15.5, -15.1, -14.8], "PBE0-D3(BJ)": [-14.4, -14.2, -14.1, -13.9], "r²SCAN-D4": [-10.7, -11.3, -11.6, -11.9], "range": [5.2, 4.2, 3.5, 2.9]}, "ωB97M-V_log10_chance_per_collision": [-6.4, -6.1, -5.8, -5.6], "ωB97M-V_limited_at_300_°C_by": "a saddle", "ωB97M-V_tunnelling_factor_at_the_highest_saddle": [1.6, 1.3, 1.2, 1.2]}, "doubts": ["A single product has to lose its energy in collisions, so at a reactor's low pressure the rate can be far lower, or the product may fall apart in another way.", "Some of these results are doubtful; see the notes after them."], "notes_on_the_results": {"doubts": ["At 100 °C and 1 bar a complex's free energy in ωB97M-V is 87 kJ/mol under both the free reactants' and the products'. So once collisions have cooled it the pair can be held there, and the products may come far more slowly than this rate, which counts only free reactants."]}, "run_times": ["search over shapes, conformers and spins, with the learned potential OrbMol-v2, 2 runs (4 to 21 atoms): 12 to 115 s each on 4 vCPUs (AMD EPYC).", "ωB97X-D3(BJ) relaxations and vibrations, and single points in four functionals, in PySCF (21 atoms): 4,312 s on 8 vCPUs (AMD EPYC).", "ωB97X-D3(BJ) relaxations and vibrations, and single points in four functionals, in PySCF (4 atoms): 16 s on 4 vCPUs (AMD EPYC).", "search over shapes, conformers and spins, with the learned potential OrbMol-v2 (25 atoms): 171 s on 16 vCPUs (AMD EPYC).", "ωB97X-D3(BJ) relaxations and vibrations, and single points in four functionals, in PySCF (25 atoms): 2,485 s on 16 vCPUs (AMD EPYC).", "search for a reaction's path, with the learned potential OrbMol-v2, 2 runs (25 atoms): 944 to 1,047 s each on 16 vCPUs (AMD EPYC).", "ωB97X-D3(BJ) saddle search and vibrations, and single points in four functionals, in PySCF (25 atoms): 1,596 s on 16 vCPUs (AMD EPYC).", "ωB97X-D3(BJ) relaxation of a complex, its vibrations, and single points in four functionals, in PySCF (25 atoms): 1,267 s on 16 vCPUs (AMD EPYC)."]}